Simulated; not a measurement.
{"material": "Pm-3m ScAl₃(111) on R-3m GeSb₂Te₄(0001)", "family": "metals on semiconductors and insulators", "design": {"substrate": "GeSb2Te4", "film": "ScAl3", "fit": 1}, "method": "One abrupt interface between two stoichiometric slabs in vacuum, at 0 K, with the film strained to the substrate. Indices are on the axes of each space group's standard setting. Each crystal was relaxed beforehand in r²SCAN+rVV10 in VASP. The learned potential PET-MAD ranked its faces and endings, and with D3 chose the arrangement, and but for magnetic metals and some other magnets set the film's thinning and inner displacements and each slab's far face, which DFT holds as they are. r²SCAN+rVV10 in our DFT code (PAW, 480 eV, dipole correction) relaxed up to 6 Å on each side of the interface, and the same atoms of each slab alone, for up to three pairs of endings. The values are those of the pair with the highest work of separation less the cost of its two cuts, which is the potential's less what the bare slabs gain in DFT. Band edges are those of the unstrained bulk crystals in HSE06, plus any spin–orbit shift, lined up by the atoms' potentials in each slab's middle, and followed to the interface along any field there. The spin–orbit shifts of GeSb₂Te₄ are HSE06's own, on that build. They're how far the whole zone's edges move, against the mean potential, when the coupling is turned on.", "check_against_measurements": {"summary": "The barriers were compared with published measurements on 249 pairs, whatever face was measured and with a pair's two barriers related by its measured gap, and were 0.45 eV off for electrons and 0.53 for holes (root mean square), with the largest misses on wide gaps. Their differences between two substrates under one metal beat predicting none, though for electrons only narrowly without the gaps of over 5 eV, but those between two metals on one substrate didn't: they were 0.44 eV off against 0.38, though 70% of those measured at 0.2 eV or more had the right sign. The works were compared with those of 62 pairs, mostly from liquid drops on ceramics or glass and then raised by 28% (the median by which the solid metals' calculated surface energies exceed their liquids' measured surface tensions), and were 0.76 J/m² too high on average, most of all on nitrides, SiC and diamond, and their differences were worse than predicting none (1.04 against 0.54 J/m²). The dipole is unchecked. Where two metals' barriers were calculated to differ by 0.65 eV or more, the measured difference was typically a third of that, so a ranking of metals is the calculation's, and may not hold in real contacts. The 25 electron barriers that were calculated at 0.6 eV or less, with 1.5 eV or more for holes, were 0.5 eV too low on average. About a fifth of the library was added after this comparison: most of its magnets, ordered alloys and semimetals, every crystal of over 24 atoms, and those with Pr, Nd or a noble gas. Eleven electron barriers with those metals, seven of them Cr's, were then 0.77 eV off, or 0.43 without Cr on BN, which was 2.2 eV too low. Three more were stopped unfinished.", "properties": {"electron barrier": {"bar": "missed, with an error in a change of substrate of 0.63 eV, against a bar of 0.40 and 1.31 for predicting no change", "least_change_taken_as_resolved": "0.65 eV"}, "hole barrier": {"bar": "missed, with an error in a change of substrate of 0.80 eV, against a bar of 0.40 and 1.71 for predicting no change", "least_change_taken_as_resolved": "0.8 eV"}}, "failed": {"a barrier's change between two metals on one substrate": "an error of 0.44 eV, against a bar of 0.40 and 0.38 for predicting no change", "work of separation": "an error in a change of 1.04 J/m², against a bar of 0.45 and 0.54 for predicting no change"}}, "known_limit": "Against measurements of liquid metals on crystals with a gap, this method's works of separation did worse than predicting no change. They are those of ideal, clean faces, and can be many times the measured ones, above all on diamond, SiC and nitrides. Our DFT code often warns that a k-mesh, which is shifted off Γ, lacks the crystal's symmetry. For 107 bulk crystals with that warning, the HSE06 gaps were within 0.1 eV of VASP's. Its effect on the slabs is untested.", "warnings": ["GeSb₂Te₄ is a small ordered cell, which stands for a crystal whose mixed atoms are usually disordered. Its gap and band edges may differ from a random one's by a few tenths of an eV.", "Nothing tests how far the two crystals would react in time, or whether this interface could be grown. Other faces, endings or oxygen contents can give very different values."], "caution": "Some of these results are doubtful; see the notes after them.", "substrate": {"formula": "GeSb2Te4", "space_group": "R-3m", "lattice_lengths_A": [4.26, 4.26, 41.25], "face": "(0001)", "cells_in_the_ending": 1, "outer_planes_before_relaxing": "Te, Sb at 1.7 Å", "on_the_relaxed_bare_face": "each element's outermost atom lies at a depth of 0.0 Å for Te, 1.7 Å for Sb and 5.4 Å for Ge", "hse06_gap_eV": 0.12, "r2scan_rvv10_gap_without_spin_orbit_coupling_eV": 0.31, "spin_orbit_coupling_included": true, "bare_ionisation_energy_eV": 4.57, "bare_electron_affinity_eV": 4.44}, "film": {"formula": "ScAl3", "space_group": "Pm-3m", "lattice_lengths_A": [4.079, 4.079, 4.079], "face": "(111)", "cells_in_the_ending": 1, "outer_planes_before_relaxing": "ScAl₃, ScAl₃ at 2.4 Å", "on_the_relaxed_bare_face": "each element's outermost atom lies at a depth of 0.0 Å for Al and 0.2 Å for Sc", "note": "The lattice lengths are the unstrained crystal's, and the bare levels the strained film's.", "bare_work_function_eV": 4.41}, "fit": "4 cells of ScAl₃(111) on 7 of GeSb₂Te₄(0001), with [1-10] along [41-50], in 110.0 Å² and 178 atoms; the film is strained by −2.3% and −2.3% in the plane and +1.1% along its normal", "values": {"electron_barrier_eV": null, "hole_barrier_eV": null, "work_of_separation_J_per_m2": 0.69, "shortest_distance_across_A": 2.84, "interface_dipole_eV": null}, "standard_errors": {"electron_barrier_eV": null, "hole_barrier_eV": null, "interface_dipole_eV": null}, "definitions": {"electron_barrier_eV": "The substrate's conduction edge less the Fermi level.", "hole_barrier_eV": "The Fermi level less the substrate's valence edge.", "work_of_separation_J_per_m2": "The energy to part the interface into two relaxed slabs, with the film still strained.", "shortest_distance_across_A": "The shortest distance between an atom of the substrate and one of the film.", "interface_dipole_eV": "How far joining raises the film's levels against the substrate's, from where a common vacuum level puts them.", "standard_errors": "Rough allowances for tied endings, a field in a slab, charge in r²SCAN's bands or a semimetal's gap on the k-mesh. They aren't statistical, and leave out the method's own error."}, "search": ["the learned potential PET-MAD, with D3's dispersion, relaxed 32 placings, and has a work of separation of 0.97 J/m² for this one", "GeSb₂Te₄ ends, before relaxing and in one cell of its face, in Te, Sb at 1.7 Å", "ScAl₃ ends, before relaxing and in one cell of its face, in ScAl₃, ScAl₃ at 2.4 Å"], "other_endings": [], "bonding": "shortest distance across 2.84 Å (Al–Te, the film's atom first); contacts within 1.17 times their covalent radii and 0.7 Å of both atoms' shortest: Al–Te 5.5 per nm² at 2.84–2.88 Å, Sc–Te 6.4 per nm² at 2.88–3.23 Å", "structure": {"cell_A": [[-2.13, 11.067, 0.0], [-8.52, -7.378, 0.0], [0.0, 0.0, 50.4]], "symbols": "Te Sb Te Ge Te Sb Te Te Sb Te Ge Te Sb Te Te Sb Te Ge Te Sb Te Te Sb Te Ge Te Sb Te Te Sb Te Ge Te Sb Te Te Sb Te Ge Te Sb Te Te Sb Te Ge Te Sb Te Te Sb Te Ge Te Sb Te Te Sb Te Ge Te Sb Te Te Sb Te Ge Te Sb Te Te Sb Te Ge Te Sb Te Te Sb Te Ge Te Sb Te Te Sb Te Ge Te Sb Te Te Sb Te Ge Te Sb Te Sc Al Al Al Sc Al Al Al Sc Al Al Al Sc Al Al Al Sc Al Al Al Sc Al Al Al Sc Al Al Al Sc Al Al Al Sc Al Al Al Sc Al Al Al Sc Al Al Al Sc Al Al Al Sc Al Al Al Sc Al Al Al Sc Al Al Al Sc Al Al Al Sc Al Al Al Sc Al Al Al Sc Al Al Al Sc Al Al Al", "substrate_atoms": 98, "positions_from_the_learned_potential_A": [[-6.39, -1.23, 6.82], [-4.25, -2.46, 8.52], [-6.39, -3.69, 10.53], [-6.39, -1.23, 12.19], [-4.26, -2.46, 13.88], [-4.26, -0.0, 15.89], [-6.39, -1.23, 17.59], [-4.26, -2.46, 20.54], [-6.39, -3.69, 22.24], [-6.39, -1.23, 24.25], [-4.26, -2.46, 25.94], [-4.28, 0.07, 27.69], [-6.47, -1.26, 29.55], [-4.44, -2.47, 31.44], [-8.52, 2.46, 6.82], [-6.38, 1.23, 8.52], [-8.52, 0.0, 10.53], [-8.52, 2.46, 12.19], [-6.39, 1.23, 13.88], [-6.39, 3.69, 15.89], [-8.52, 2.46, 17.59], [-6.39, 1.23, 20.54], [-8.52, 0.0, 22.24], [-8.52, 2.46, 24.25], [-6.39, 1.23, 25.94], [-6.48, 3.66, 27.66], [-8.47, 2.41, 29.55], [-6.34, 1.39, 31.49], [-4.26, 2.46, 6.82], [-2.12, 1.23, 8.52], [-4.26, 0.0, 10.53], [-4.26, 2.46, 12.19], [-2.13, 1.23, 13.88], [-2.13, 3.69, 15.89], [-4.26, 2.46, 17.59], [-2.13, 1.23, 20.54], [-4.26, 0.0, 22.24], [-4.26, 2.46, 24.25], [-2.13, 1.23, 25.94], [-2.06, 3.67, 27.69], [-4.24, 2.5, 29.56], [-2.14, 1.23, 31.22], [-6.39, 6.15, 6.82], [-4.25, 4.92, 8.52], [-6.39, 3.69, 10.53], [-6.39, 6.15, 12.19], [-4.26, 4.92, 13.88], [-4.26, 7.38, 15.89], [-6.39, 6.15, 17.59], [-4.26, 4.92, 20.54], [-6.39, 3.69, 22.24], [-6.39, 6.15, 24.25], [-4.26, 4.92, 25.94], [-4.2, 7.32, 27.66], [-6.4, 6.14, 29.66], [-4.18, 5.08, 31.44], [-8.52, -4.92, 6.82], [-8.51, 4.92, 8.52], [-8.52, -7.38, 10.53], [-8.52, -4.92, 12.19], [-8.52, 4.92, 13.88], [-6.39, -3.69, 15.89], [-8.52, -4.92, 17.59], [-8.52, 4.92, 20.54], [-10.65, 3.69, 22.24], [-8.52, -4.92, 24.25], [-8.52, 4.92, 25.94], [-6.38, -3.61, 27.66], [-8.5, -4.97, 29.56], [-8.43, 4.77, 31.43], [-2.13, 6.15, 6.82], [-8.51, -2.46, 8.52], [-2.13, 3.69, 10.53], [-2.13, 6.15, 12.19], [-8.52, -2.46, 13.88], [-8.52, -0.0, 15.89], [-2.13, 6.15, 17.59], [-8.52, -2.46, 20.54], [-2.13, 3.69, 22.24], [-2.13, 6.15, 24.25], [-8.52, -2.46, 25.94], [-8.52, -0.0, 27.56], [-2.12, 6.22, 29.55], [-8.41, -2.58, 31.48], [-2.13, -1.23, 6.82], [-2.12, 8.61, 8.52], [-4.26, 7.38, 10.53], [-2.13, -1.23, 12.19], [-2.13, 8.61, 13.88], [-0.0, -0.0, 15.89], [-2.13, -1.23, 17.59], [-2.13, 8.61, 20.54], [-4.26, 7.38, 22.24], [-2.13, -1.23, 24.25], [-2.13, 8.61, 25.94], [-2.18, 11.01, 27.7], [-2.19, -1.23, 29.57], [-2.29, 8.57, 31.48], [-2.14, 9.84, 43.47], [-7.47, -1.22, 43.57], [-8.0, 1.52, 43.57], [-1.59, 7.07, 43.58], [-3.2, 6.76, 41.08], [-9.58, 1.22, 41.14], [-9.05, -1.53, 41.14], [-3.74, 9.52, 41.14], [-8.52, -0.01, 38.75], [-1.07, -0.01, 38.75], [-2.67, 8.29, 38.75], [-9.06, 2.76, 38.75], [-2.15, 9.83, 36.39], [-7.45, -1.24, 36.36], [-7.99, 1.54, 36.36], [-1.61, 7.06, 36.36], [-3.21, 6.77, 33.91], [-9.53, 1.2, 33.99], [-9.07, -1.49, 34.0], [-3.79, 9.54, 33.97], [-1.07, 4.3, 43.47], [-8.53, 4.31, 43.57], [-6.93, -4.02, 43.57], [-0.52, 1.54, 43.58], [-2.13, 1.23, 41.08], [-8.52, -4.31, 41.14], [-10.12, 4.0, 41.14], [-2.68, 3.99, 41.14], [-7.46, -5.54, 38.75], [-2.13, 5.53, 38.75], [-1.6, 2.76, 38.75], [-7.99, -2.77, 38.75], [-1.06, 4.29, 36.39], [-8.53, 4.3, 36.32], [-6.92, -3.99, 36.36], [-0.52, 1.53, 36.4], [-2.14, 1.23, 34.1], [-8.51, -4.37, 33.96], [-10.14, 4.0, 33.94], [-2.67, 3.97, 33.94], [-6.4, 6.15, 43.47], [-3.21, 2.47, 43.57], [-3.74, 5.21, 43.57], [-5.84, 3.38, 43.58], [-7.46, 3.07, 41.08], [-5.32, 4.91, 41.14], [-4.79, 2.16, 41.14], [-8.0, 5.84, 41.14], [-4.26, 3.68, 38.75], [-5.33, -3.69, 38.75], [-6.93, 4.61, 38.75], [-4.8, 6.45, 38.75], [-6.39, 6.14, 36.4], [-3.2, 2.47, 36.4], [-3.73, 5.22, 36.33], [-5.88, 3.37, 36.36], [-7.45, 3.07, 33.9], [-5.33, 4.87, 34.0], [-4.76, 2.18, 33.96], [-8.03, 5.86, 34.01], [-5.33, 0.61, 43.47], [-4.27, 8.0, 43.57], [-2.67, -0.33, 43.57], [-4.78, -2.15, 43.58], [-6.39, -2.46, 41.08], [-4.26, -0.62, 41.14], [-5.86, 7.69, 41.14], [-6.94, 0.3, 41.14], [-3.2, -1.85, 38.75], [-6.39, 1.84, 38.75], [-5.86, -0.93, 38.75], [-3.73, 0.92, 38.75], [-5.33, 0.62, 36.38], [-4.26, 7.98, 36.36], [-2.68, -0.32, 36.4], [-4.8, -2.15, 36.33], [-6.4, -2.47, 33.9], [-4.24, -0.61, 33.94], [-5.83, 7.7, 34.0], [-6.97, 0.26, 34.0]], "relaxed_positions_A": [[-6.39, -1.23, 6.82], [-4.25, -2.46, 8.52], [-6.39, -3.69, 10.53], [-6.39, -1.23, 12.19], [-4.26, -2.46, 13.88], [-4.26, 0.0, 15.89], [-6.39, -1.23, 17.59], [-4.26, -2.46, 20.54], [-6.39, -3.69, 22.24], [-6.39, -1.23, 24.25], [-4.26, -2.46, 25.94], [-4.31, 0.03, 27.66], [-6.46, -1.26, 29.56], [-4.43, -2.48, 31.47], [-8.52, 2.46, 6.82], [-6.38, 1.23, 8.52], [-8.52, 0.0, 10.53], [-8.52, 2.46, 12.19], [-6.39, 1.23, 13.88], [-6.39, 3.69, 15.89], [-8.52, 2.46, 17.59], [-6.39, 1.23, 20.54], [-8.52, 0.0, 22.24], [-8.52, 2.46, 24.25], [-6.39, 1.23, 25.94], [-6.43, 3.7, 27.6], [-8.46, 2.42, 29.57], [-6.31, 1.33, 31.49], [-4.26, 2.46, 6.82], [-2.12, 1.23, 8.52], [-4.26, 0.0, 10.53], [-4.26, 2.46, 12.19], [-2.13, 1.23, 13.88], [-2.13, 3.69, 15.89], [-4.26, 2.46, 17.59], [-2.13, 1.23, 20.54], [-4.26, 0.0, 22.24], [-4.26, 2.46, 24.25], [-2.13, 1.23, 25.94], [-2.08, 3.71, 27.66], [-4.24, 2.5, 29.57], [-2.13, 1.24, 31.24], [-6.39, 6.15, 6.82], [-4.25, 4.92, 8.52], [-6.39, 3.69, 10.53], [-6.39, 6.15, 12.19], [-4.26, 4.92, 13.88], [-4.26, 7.38, 15.89], [-6.39, 6.15, 17.59], [-4.26, 4.92, 20.54], [-6.39, 3.69, 22.24], [-6.39, 6.15, 24.25], [-4.26, 4.92, 25.94], [-4.27, 7.35, 27.6], [-6.4, 6.15, 29.7], [-4.18, 5.06, 31.47], [-8.52, -4.92, 6.82], [-8.51, 4.92, 8.52], [-8.52, -7.38, 10.53], [-8.52, -4.92, 12.19], [-8.52, 4.92, 13.88], [-6.39, -3.69, 15.89], [-8.52, -4.92, 17.59], [-8.52, 4.92, 20.54], [-10.65, 3.69, 22.24], [-8.52, -4.92, 24.25], [-8.52, 4.92, 25.94], [-6.37, -3.67, 27.59], [-8.51, -4.96, 29.57], [-8.44, 4.76, 31.48], [-2.13, 6.15, 6.82], [-8.51, -2.46, 8.52], [-2.13, 3.69, 10.53], [-2.13, 6.15, 12.19], [-8.52, -2.46, 13.88], [-8.52, 0.0, 15.89], [-2.13, 6.15, 17.59], [-8.52, -2.46, 20.54], [-2.13, 3.69, 22.24], [-2.13, 6.15, 24.25], [-8.52, -2.46, 25.94], [-8.52, -0.01, 27.58], [-2.13, 6.22, 29.56], [-8.47, -2.55, 31.47], [-2.13, -1.23, 6.82], [-2.12, 8.61, 8.52], [-4.26, 7.38, 10.53], [-2.13, -1.23, 12.19], [-2.13, 8.61, 13.88], [0.0, 0.0, 15.89], [-2.13, -1.23, 17.59], [-2.13, 8.61, 20.54], [-4.26, 7.38, 22.24], [-2.13, -1.23, 24.25], [-2.13, 8.61, 25.94], [-2.13, 11.01, 27.67], [-2.18, -1.22, 29.58], [-2.25, 8.61, 31.47], [-2.14, 9.84, 43.53], [-7.47, -1.22, 43.63], [-8.0, 1.52, 43.63], [-1.59, 7.07, 43.63], [-3.2, 6.76, 41.14], [-9.59, 1.22, 41.2], [-9.06, -1.53, 41.2], [-3.75, 9.53, 41.2], [-8.53, -0.0, 38.81], [-1.07, -0.0, 38.81], [-2.67, 8.3, 38.81], [-9.06, 2.76, 38.81], [-2.15, 9.83, 36.43], [-7.45, -1.23, 36.41], [-8.0, 1.55, 36.41], [-1.61, 7.07, 36.41], [-3.2, 6.77, 33.94], [-9.54, 1.21, 34.07], [-9.07, -1.48, 34.06], [-3.81, 9.55, 34.03], [-1.08, 4.3, 43.53], [-8.54, 4.31, 43.63], [-6.94, -4.01, 43.63], [-0.52, 1.54, 43.63], [-2.14, 1.23, 41.14], [-8.52, -4.31, 41.2], [-10.12, 4.0, 41.2], [-2.68, 3.99, 41.2], [-7.46, -5.54, 38.81], [-2.14, 5.53, 38.81], [-1.6, 2.76, 38.81], [-7.99, -2.77, 38.81], [-1.06, 4.3, 36.43], [-8.54, 4.3, 36.37], [-6.92, -3.99, 36.42], [-0.52, 1.53, 36.44], [-2.13, 1.23, 34.12], [-8.5, -4.38, 34.03], [-10.16, 3.99, 33.97], [-2.64, 3.98, 33.98], [-6.4, 6.15, 43.53], [-3.21, 2.47, 43.63], [-3.74, 5.21, 43.63], [-5.85, 3.38, 43.63], [-7.46, 3.07, 41.14], [-5.33, 4.91, 41.2], [-4.8, 2.16, 41.2], [-8.01, 5.84, 41.2], [-4.27, 3.68, 38.81], [-5.33, -3.69, 38.81], [-6.93, 4.61, 38.81], [-4.8, 6.45, 38.81], [-6.4, 6.15, 36.45], [-3.2, 2.48, 36.44], [-3.73, 5.21, 36.37], [-5.88, 3.38, 36.42], [-7.46, 3.08, 33.94], [-5.32, 4.88, 34.08], [-4.74, 2.21, 34.01], [-8.03, 5.88, 34.07], [-5.33, 0.61, 43.53], [-4.28, 8.0, 43.63], [-2.68, -0.32, 43.63], [-4.78, -2.15, 43.63], [-6.4, -2.46, 41.14], [-4.26, -0.62, 41.2], [-5.86, 7.69, 41.2], [-6.94, 0.3, 41.2], [-3.2, -1.85, 38.81], [-6.4, 1.84, 38.81], [-5.86, -0.93, 38.81], [-3.73, 0.92, 38.81], [-5.33, 0.63, 36.43], [-4.26, 7.98, 36.42], [-2.68, -0.32, 36.44], [-4.8, -2.14, 36.37], [-6.4, -2.46, 33.94], [-4.25, -0.57, 33.98], [-5.82, 7.7, 34.07], [-6.98, 0.28, 34.07]], "largest_force_eV_per_A": 0.019}, "notes_on_the_results": {"warnings": ["Spin–orbit coupling may close or invert GeSb₂Te₄'s gap, so its edges may be out by a few tenths of an eV.", "The Fermi level has reached r²SCAN's own conduction band, whose carriers hold it back, so the barriers are less sure. The edges are read just behind the relaxed atoms.", "The comparison with measurements had no search of the whole zone, and took every spin–orbit shift from r²SCAN, so it doesn't test how the edges of GeSb₂Te₄ are found here."], "why_null": "Values of electron_barrier_eV, hole_barrier_eV and interface_dipole_eV that aren't known to be sound are left out."}, "run_times": ["structure search with the learned potential PET-MAD and D3 (178 atoms): 238 s on 16 vCPUs (AMD EPYC).", "r²SCAN+rVV10 potentials and edges of a bulk crystal in our DFT code (7 atoms): 18 s on 16 vCPUs (Intel Xeon).", "HSE06 band edges of a bulk crystal in our DFT code (7 atoms): 31 s on 16 vCPUs (AMD EPYC).", "r²SCAN+rVV10 relaxation of a slab in our DFT code, 3 runs (80 to 178 atoms): 43 to 516 s each on 16 vCPUs (AMD EPYC, Intel Xeon).", "r²SCAN+rVV10 single point of a slab in our DFT code (178 atoms): 312 s on 60 vCPUs (Intel Xeon).", "r²SCAN+rVV10 single point of a slab in our DFT code, 2 runs (80 to 98 atoms): 40 to 121 s each on 16 vCPUs (AMD EPYC).", "HSE06 band edges of GeSb₂Te₄, at listed points and over the zone, in our DFT code (7 atoms): 35 s on 16 vCPUs (Intel Xeon).", "HSE06 band edges of GeSb₂Te₄ over the zone, without and with spin–orbit coupling, each started from r²SCAN, in our DFT code (7 atoms): 131 s on 16 vCPUs (Intel Xeon)."]}